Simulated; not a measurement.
{"formula": "BaV(BF4)F6", "space_group": "Pnma", "property": "elastic stiffness", "method": {"name": "r²SCAN, from the stresses under small strains with the atoms relaxed, at 0 K", "program": "dft", "known_error": "In our tests of r²SCAN on semiconductors and insulators without moments, the bulk modulus was typically 6% from the measured one (167 crystals), and the shear modulus 4%, mostly too high (57)."}, "notes": ["The remaining notes are on the crystal's structure and ground state.", "The gap of a halide in r²SCAN is typically 25 to 35% too narrow, by our tests."], "caution": "Some of these results are doubtful; see the notes after them.", "structure": {"cell": {"a": 10.5, "b": 6.451, "c": 11.909}, "sites": [["Ba", "4c", 0.2372, 0.25, 0.1057], ["V", "4c", 0.4848, 0.25, 0.7953], ["B", "4c", 0.3575, 0.25, 0.4266], ["F", "4c", 0.0839, 0.25, 0.822], ["F", "4c", 0.3241, 0.25, 0.3128], ["F", "4c", 0.3871, 0.25, 0.9193], ["F", "4c", 0.4903, 0.25, 0.4361], ["F", "8d", 0.0804, 0.0528, 0.6408], ["F", "8d", 0.1145, 0.5549, 0.2348], ["F", "8d", 0.1924, 0.5737, 0.9785]], "relaxed_in": "r²SCAN", "starting_structure": "a guess, made by putting other elements into another crystal's structure, and relaxing or resizing it with learned potentials"}, "values": {"bulk_modulus_GPa": null, "shear_modulus_GPa": null, "young_modulus_GPa": null, "poisson_ratio": null, "elastically_stable": null, "elastic_constants_GPa": null, "density_g_per_cm3": 3.2}, "ground_state": {"method": "r²SCAN", "program": "dft", "energy_above_hull_meV_per_atom": 0, "magnetic_order": "none"}, "notes_on_the_results": {"notes": ["A strain of about 1% moves atoms by up to 0.56 Å, too far for the stresses to be taken as linear in it, so there are no reliable elastic constants. The crystal is very soft along that motion, or unstable. Atoms of the site F4, counting that element's sites in the structure's order, move furthest, one of them roughly along c, under the strain ε₂ = −1%, ε₅ = +1.5% (x along a and y in the plane of a and b).", "A linear fit to the stresses all the same gives, in GPa, C₁₁ = 25.2, C₁₂ = 18.3, C₁₃ = 6.5, C₂₂ = 37.4, C₂₃ = 14.3, C₃₃ = 28.0, C₄₄ = 11.1, C₅₅ = 6.0, C₆₆ = 14.5 (atoms relaxed under strains of about 1%, x along a and y in the plane of a and b). Hill's mean of those gives a bulk modulus of 17.6 GPa and a shear modulus of 9.1 GPa. These numbers may be far off, and don't count as results."]}, "run_times": {"this_property": ["r²SCAN relaxation in a fixed cell for the elastic constants, 6 runs (52 atoms, 24 k-points, 8 steps): 68 s to 2.8 min each on 16 vCPUs (Intel Xeon), summing to 12 min."]}}